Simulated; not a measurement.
{"formula": "Sc5Sn2As", "space_group": "I4/mcm", "property": "magnetic ground state among collinear orders", "method": {"name": "r²SCAN", "program": "dft", "known_error": "On metals with no moment on V to Ni or in an f shell in our tests, it told rightly whether a magnet has a net moment or is an antiferromagnet in 4 of 7, gave moments to 7 of 18 that have no magnetic order, and made weak magnets' moments several times too large. Its competing phases and elements may have used any of our builds. Put on one zero, their energies agreed within 0.13 meV per atom in nine of ten, but about one magnetic run in fifty ended in another state."}, "notes": ["The moments are spins alone, and a site's is that within a sphere whose radius is about 0.4 of its atom's shortest bond.", "A label such as Sc1 counts that element's sites, in the structure's order.", "The values with spin–orbit coupling rest on a further run, with no atom moved and the spins started along c. All the others leave it out.", "The polarisation is averaged over about 0.1 eV.", "r²SCAN can give a metal moments that are too large, or that the real one lacks, and can choose the wrong order."], "caution": "Some of these results are doubtful; see the notes after them.", "values": {"magnetic_order": "ferromagnetic", "kind_of_order_is_decided_in_this_method": false, "net_moment_μB_per_formula_unit": 2.41, "magnetisation_T": 0.16, "site_moments_μB": {"Sc1": 0.24, "Sc2": 0.32, "As": -0.06}, "spin_polarisation_at_fermi_level_percent": 62, "with_spin_orbit": {"sizes_of_spin_moments_μB": {"Sc": 0.3}, "net_spin_moment_μB_per_formula_unit": 2.38}, "without_it_on_the_same_k_points": {"sizes_of_spin_moments_μB": {"Sc": 0.3}, "net_spin_moment_μB_per_formula_unit": 2.38}, "list_of_orders": [{"order": "parallel spins", "energy_meV_per_magnetic_atom": 0}, {"order": "spins opposed in none of the other Sc2–Sc2 pairs at 3.38 Å, none of the bridged Sc2–Sc2 pairs at 3.38 Å and all of the other Sc2–Sc2 pairs at 3.98 Å (0.3 μB on only 4/5 of the Sc)", "energy_meV_per_magnetic_atom": 1.4}, {"order": "spins opposed in half of the other Sc2–Sc2 pairs at 3.38 Å, 1/4 of the bridged Sc2–Sc2 pairs at 3.38 Å and half of the other Sc2–Sc2 pairs at 3.98 Å (0.3 μB on only 4/5 of the Sc)", "energy_meV_per_magnetic_atom": 8.1}]}, "structure": {"cell": {"a": 7.489, "c": 12.755}, "sites": [["Sc", "4c", 0, 0, 0], ["Sc", "16l", 0.1594, 0.6594, 0.1561], ["Sn", "8h", 0.358, 0.858, 0], ["As", "4a", 0, 0, 0.25]], "relaxed_in": "r²SCAN", "starting_structure": "a guess, made by putting other elements into a known structure and scaling its cell"}, "ground_state": {"method": "r²SCAN", "program": "dft", "energy_above_hull_meV_per_atom": 182}, "notes_on_the_results": {"notes": ["By their coarse meshes of k-points, the list's energies can be several meV off.", "The magnetic order is undecided, since the lowest states are too close to rank with confidence. One of them has opposed spins and no net moment, and the values are for another.", "This is the lowest state found from 16 collinear starts. The list's distances and energies, per Sc, are from rougher runs with fewer k-points, on the structure relaxed from parallel spins. With the full k-points, and relaxed only where that promised a gain, the best other state lies 2.0 meV per Sc higher. The list leaves out further states, from +12.8 up."]}}